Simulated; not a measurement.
{"formula": "Zr5ZnSb2", "space_group": "I4/mcm", "property": "Bader charges", "method": {"name": "r²SCAN, with Bader's analysis of the density", "program": "our DFT code", "known_error": "In our tests on over 100 crystals, our DFT code's and VASP's mean charges of an element differed by 0.01 e in the median, and by about 0.3 e at most, in perchlorates, where our DFT code's match a calculation with all the electrons."}, "notes": ["Sites are numbered by element in the order of the structure's list, and are given only where an element's atoms differ by 0.05 e or more.", "A Bader charge is not an oxidation state: in a salt it's usually smaller, and in an alloy it also counts how the atoms share the space.", "Our own script averages the atoms' charges, and gives any maximum of the density on a bond between two like atoms of a non-metal or metalloid to those atoms.", "Electrons between the atoms, as in an electride, count as an atom's unless the density has a maximum there.", "The values leave out spin–orbit coupling."], "structure": {"cell": {"a": 11.105, "c": 5.547}, "sites": [["Zr", "4b", 0, 0.5, 0.25], ["Zr", "16k", 0.0764, 0.2142, 0], ["Zn", "4a", 0, 0, 0.25], ["Sb", "8h", 0.1633, 0.6633, 0]], "relaxed_in": "r²SCAN", "starting_structure": "a guess, made by putting other elements into another crystal's structure, and relaxing or resizing it with learned potentials"}, "values": {"mean_charges_e": {"Zr": 0.98, "Zn": -1.4, "Sb": -1.75}, "charges_of_unlike_sites_e": {"Zr1": 0.81, "Zr2": 1.02}, "mean_basin_volumes_Å3": {"Zr": 17.9, "Zn": 21.0, "Sb": 30.3}}, "ground_state": {"method": "r²SCAN", "program": "our DFT code", "energy_above_hull_meV_per_atom": 0, "magnetic_order": "none"}, "run_times": {"this_property": ["Our DFT code, r²SCAN single point with Bader charges (16 atoms, 320 k-points): 15 s on 16 vCPUs (AMD EPYC)."]}}